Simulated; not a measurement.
{"series": "Wet etching by HF₂⁻, with 3 further water molecules: A bond at a corner of a ten-atom cage cut from silicon and capped with H, as on a (111) face", "what_changes": "the centre's groups", "about": "These values are gathered from the members' own records, and the series may have further members that aren't given here. A pair of members is compared in the methods that have both. The methods disagree on it if two put it in opposite orders, each by more than any stated margin, and it's otherwise too close to tell if one is within that margin. Signs are counted likewise. A percentage is null where the mean size is within the margin. Agreement between methods doesn't show that they're right.", "quantities": [{"quantity": "the free-energy barrier at 25 °C, in kJ/mol, as the largest rise from the separate reactants, their complex or an intermediate", "methods_and_checks": ["Each cluster is a free molecule, whose name gives the bond that breaks after a dash, or as atoms 1 and 2 of its SMILES, and one step's rate isn't a film's etch rate. The functionals' values are def2-TZVPD single points by PySCF 2.15.1, in SMD water unless another continuum is named, on B3LYP-D4's structures, which a learned potential proposed, and with B3LYP-D4's vibrations. Any CCSD(T) is Psi4 1.11's DLPNO, with MP2's correction to the basis limit and ωB97M-V's solvation. The separate reactants are the cluster alone, and the etchant with its waters, each at 1 mol/L but for water, which is pure. Every method's barrier is along the path whose top is the lowest found by ωB97M-V, though it may start from a minimum beside that path, and every method's highest free energy is on that same path, which needn't be the lowest by the other methods. These calculations missed their check against measurements. ωB97M-V's barriers are 13 kJ/mol (17%) off on average for molecules in water, and order 49 of 53 clearly different pairs rightly, but its differences are about as far off as the measured ones are large. Against films' etch rates it's 27 kJ/mol (30%) off for Si, Ge and their compounds, and 44 (54%) too low for metals' oxides. It orders only 24 of 35 clear pairs of films rightly, and wrongly makes nitride faster than silica in dilute HF, and Ge slower than Si in H₂O₂."], "members": [{"member": "SiH–Si at a corner of a ten-atom cage cut from silicon and capped with H, as on a (111) face", "note": "Associative. Its record lists a doubt.", "ωB97M-V": 122.6, "PBE0-D3(BJ)": 134.8, "r²SCAN-D4": 125.6, "LC-ωPBE-D3(BJ)": 148.0, "ωB97M-V in C-PCM": 122.8}, {"member": "Si(OH)–Si at a corner of a ten-atom cage cut from silicon and capped with H, as on a (111) face", "note": "Associative.", "ωB97M-V": 83.5, "PBE0-D3(BJ)": 83.2, "r²SCAN-D4": 69.1, "LC-ωPBE-D3(BJ)": 101.8, "ωB97M-V in C-PCM": 79.3}, {"member": "SiF–Si at a corner of a ten-atom cage cut from silicon and capped with H, as on a (111) face", "note": "Associative.", "ωB97M-V": 93.9, "PBE0-D3(BJ)": 96.0, "r²SCAN-D4": 87.1, "LC-ωPBE-D3(BJ)": 113.7, "ωB97M-V in C-PCM": 92.8}], "agreement": {"margin": 4.0, "all methods": {"on_each_member's_sign": {"agree": 3, "disagree": 0}, "on_each_pair's_order": {"agree": 3, "disagree": 0}}, "PBE0-D3(BJ) against ωB97M-V": {"on_each_member's_sign": {"agree": 3, "disagree": 0}, "on_each_pair's_order": {"agree": 3, "disagree": 0}, "mean_difference": 4.67, "mean_absolute_difference_as_percent_of_the_mean_size": 4.9, "mean_absolute_difference_in_changes_between_members_as_percent_of_their_mean_size": 32.0}, "r²SCAN-D4 against ωB97M-V": {"on_each_member's_sign": {"agree": 3, "disagree": 0}, "on_each_pair's_order": {"agree": 3, "disagree": 0}, "mean_difference": -6.07, "mean_absolute_difference_as_percent_of_the_mean_size": 8.1, "mean_absolute_difference_in_changes_between_members_as_percent_of_their_mean_size": 44.5}, "LC-ωPBE-D3(BJ) against ωB97M-V": {"on_each_member's_sign": {"agree": 3, "disagree": 0}, "on_each_pair's_order": {"agree": 3, "disagree": 0}, "mean_difference": 21.2, "mean_absolute_difference_as_percent_of_the_mean_size": 21.2, "mean_absolute_difference_in_changes_between_members_as_percent_of_their_mean_size": 18.2}, "ωB97M-V in C-PCM against ωB97M-V": {"on_each_member's_sign": {"agree": 3, "disagree": 0}, "on_each_pair's_order": {"agree": 3, "disagree": 0}, "mean_difference": -1.7, "mean_absolute_difference_as_percent_of_the_mean_size": 1.8, "mean_absolute_difference_in_changes_between_members_as_percent_of_their_mean_size": 11.3}}}, {"quantity": "the path's highest free energy above the separate reactants at 25 °C, in kJ/mol", "methods_and_checks": ["Each cluster is a free molecule, whose name gives the bond that breaks after a dash, or as atoms 1 and 2 of its SMILES, and one step's rate isn't a film's etch rate. The functionals' values are def2-TZVPD single points by PySCF 2.15.1, in SMD water unless another continuum is named, on B3LYP-D4's structures, which a learned potential proposed, and with B3LYP-D4's vibrations. Any CCSD(T) is Psi4 1.11's DLPNO, with MP2's correction to the basis limit and ωB97M-V's solvation. The separate reactants are the cluster alone, and the etchant with its waters, each at 1 mol/L but for water, which is pure. Every method's barrier is along the path whose top is the lowest found by ωB97M-V, though it may start from a minimum beside that path, and every method's highest free energy is on that same path, which needn't be the lowest by the other methods. These calculations missed their check against measurements. ωB97M-V's barriers are 13 kJ/mol (17%) off on average for molecules in water, and order 49 of 53 clearly different pairs rightly, but its differences are about as far off as the measured ones are large. Against films' etch rates it's 27 kJ/mol (30%) off for Si, Ge and their compounds, and 44 (54%) too low for metals' oxides. It orders only 24 of 35 clear pairs of films rightly, and wrongly makes nitride faster than silica in dilute HF, and Ge slower than Si in H₂O₂."], "members": [{"member": "SiH–Si at a corner of a ten-atom cage cut from silicon and capped with H, as on a (111) face", "ωB97M-V": 122.6, "PBE0-D3(BJ)": 134.8, "r²SCAN-D4": 125.6, "LC-ωPBE-D3(BJ)": 148.0, "ωB97M-V in C-PCM": 122.8}, {"member": "Si(OH)–Si at a corner of a ten-atom cage cut from silicon and capped with H, as on a (111) face", "ωB97M-V": 83.5, "PBE0-D3(BJ)": 83.2, "r²SCAN-D4": 69.1, "LC-ωPBE-D3(BJ)": 101.8, "ωB97M-V in C-PCM": 79.3}, {"member": "SiF–Si at a corner of a ten-atom cage cut from silicon and capped with H, as on a (111) face", "ωB97M-V": 93.9, "PBE0-D3(BJ)": 96.0, "r²SCAN-D4": 87.1, "LC-ωPBE-D3(BJ)": 113.7, "ωB97M-V in C-PCM": 92.8}], "agreement": {"margin": 4.0, "all methods": {"on_each_member's_sign": {"agree": 3, "disagree": 0}, "on_each_pair's_order": {"agree": 3, "disagree": 0}}, "PBE0-D3(BJ) against ωB97M-V": {"on_each_member's_sign": {"agree": 3, "disagree": 0}, "on_each_pair's_order": {"agree": 3, "disagree": 0}, "mean_difference": 4.67, "mean_absolute_difference_as_percent_of_the_mean_size": 4.9, "mean_absolute_difference_in_changes_between_members_as_percent_of_their_mean_size": 32.0}, "r²SCAN-D4 against ωB97M-V": {"on_each_member's_sign": {"agree": 3, "disagree": 0}, "on_each_pair's_order": {"agree": 3, "disagree": 0}, "mean_difference": -6.07, "mean_absolute_difference_as_percent_of_the_mean_size": 8.1, "mean_absolute_difference_in_changes_between_members_as_percent_of_their_mean_size": 44.5}, "LC-ωPBE-D3(BJ) against ωB97M-V": {"on_each_member's_sign": {"agree": 3, "disagree": 0}, "on_each_pair's_order": {"agree": 3, "disagree": 0}, "mean_difference": 21.2, "mean_absolute_difference_as_percent_of_the_mean_size": 21.2, "mean_absolute_difference_in_changes_between_members_as_percent_of_their_mean_size": 18.2}, "ωB97M-V in C-PCM against ωB97M-V": {"on_each_member's_sign": {"agree": 3, "disagree": 0}, "on_each_pair's_order": {"agree": 3, "disagree": 0}, "mean_difference": -1.7, "mean_absolute_difference_as_percent_of_the_mean_size": 1.8, "mean_absolute_difference_in_changes_between_members_as_percent_of_their_mean_size": 11.3}}}]}